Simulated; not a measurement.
{"material": "Fm-3m ZrO₂(111) on P6₃mc InN(0001)A", "family": "junctions of semiconductors and insulators", "design": {"substrate": "InN", "film": "ZrO2 Fm-3m", "fit": 1}, "method": "One abrupt interface between two stoichiometric slabs in vacuum, at 0 K, with the film strained to the substrate. Indices are on the axes of each space group's standard setting. Each crystal was relaxed beforehand in r²SCAN+rVV10 in VASP. The learned potential PET-MAD ranked its faces and endings, and with D3 chose the arrangement, and but for magnetic metals and some other magnets set the film's thinning and inner displacements and each slab's far face, which DFT holds as they are. r²SCAN+rVV10 in our DFT code (PAW, 480 eV, dipole correction) relaxed up to 6 Å on each side of the interface, and the same atoms of each slab alone, for up to three pairs of endings. The values are those of the pair with the highest work of separation less the cost of its two cuts, which is the potential's less what the bare slabs gain in DFT. Band edges are those of the unstrained bulk crystals in HSE06, plus any spin–orbit shift from r²SCAN in VASP, lined up by the atoms' potentials in each slab's middle, and followed to the interface along any field there.", "check_against_measurements": {"summary": "The valence offsets were compared with published measurements on 103 pairs, whatever face was measured, and the conduction offsets on 40, many of them derived from measured gaps. They were 0.91 and 0.93 eV off (root mean square). Half of the valence offsets were within 0.38 eV, but 19 missed by over 1 eV, and the worst by 3.9 eV. Sorted afterwards, those with a face that is said to be made neutral by a partly filled plane, or with a warning of a field, did no better than predicting no change, and those with a gap of over 6 eV were about 1.2 eV off. The work and the dipole are unchecked. About a fifth of the library was added after this comparison: most of its magnets, ordered alloys and semimetals, every crystal of over 24 atoms, and those with Pr, Nd or a noble gas.", "properties": {"valence offset": {"bar": "missed, with a mean error in a change of 0.92 eV, against a bar of 0.35 and 1.76 for predicting no change", "least_change_taken_as_resolved": "0.95 eV"}, "conduction offset": {"bar": "missed, with a mean error in a change of 0.70 eV, against a bar of 0.35 and 1.42 for predicting no change", "least_change_taken_as_resolved": "0.95 eV"}}}, "known_limit": "Our DFT code often warns that a k-mesh, which is shifted off Γ, lacks the crystal's symmetry. For 107 bulk crystals with that warning, the HSE06 gaps were within 0.1 eV of VASP's. Its effect on the slabs is untested.", "warnings": ["Nothing tests how far the two crystals would react in time, or whether this interface could be grown. Other faces, endings or oxygen contents can give very different values."], "caution": "Some of these results are doubtful; see the notes after them.", "substrate": {"formula": "InN", "space_group": "P6_3mc", "lattice_lengths_A": [3.54, 3.54, 5.723], "face": "(0001)A", "cells_in_the_ending": 4, "outer_planes_before_relaxing": "N, In₄ at 2.2 Å, N₄ at 2.9 Å", "on_the_relaxed_bare_face": "each element's outermost atom lies at a depth of 0.0 Å for N and 1.2 Å for In", "hse06_gap_eV": 0.68, "r2scan_rvv10_gap_without_spin_orbit_coupling_eV": 0.04, "spin_orbit_coupling_included": true, "bare_ionisation_energy_eV": 5.86, "bare_electron_affinity_eV": 5.18}, "film": {"formula": "ZrO2", "space_group": "Fm-3m", "lattice_lengths_A": [5.081, 5.081, 5.081], "face": "(111)", "cells_in_the_ending": 1, "outer_planes_before_relaxing": "O, Zr at 0.7 Å, O at 1.5 Å, O at 2.9 Å", "on_the_relaxed_bare_face": "each element's outermost atom lies at a depth of 0.0 Å for O and 0.8 Å for Zr", "note": "The lattice lengths are the unstrained crystal's, and the bare levels the strained film's.", "hse06_gap_eV": 5.0, "r2scan_rvv10_gap_without_spin_orbit_coupling_eV": 3.89, "spin_orbit_coupling_included": true, "bare_ionisation_energy_eV": 7.96, "bare_electron_affinity_eV": 2.97}, "fit": "4 cells of ZrO₂(111) on 4 of InN(0001)A, with [1-10] along [11-20], in 43.4 Å² and 148 atoms; the film is strained by −1.5% and −1.5% in the plane and +1.7% along its normal", "values": {"valence_offset_eV": -2.4, "conduction_offset_eV": 1.91, "work_of_separation_J_per_m2": 0.81, "shortest_distance_across_A": 1.49, "interface_dipole_eV": -0.3, "alignment": "straddling (type I), with the lower conduction edge in InN and the higher valence edge in InN"}, "standard_errors": {"valence_offset_eV": 0.14, "conduction_offset_eV": 0.14, "interface_dipole_eV": 0.14}, "definitions": {"valence_offset_eV": "The film's valence edge less the substrate's.", "conduction_offset_eV": "The film's conduction edge less the substrate's.", "work_of_separation_J_per_m2": "The energy to part the interface into two relaxed slabs, with the film still strained.", "shortest_distance_across_A": "The shortest distance between an atom of the substrate and one of the film.", "interface_dipole_eV": "How far joining raises the film's levels against the substrate's, from where a common vacuum level puts them.", "standard_errors": "Rough allowances for tied endings, a field in a slab, charge in r²SCAN's bands or a semimetal's gap on the k-mesh. They aren't statistical, and leave out the method's own error."}, "search": ["the learned potential PET-MAD, with D3's dispersion, relaxed 32 placings of 2 pairs of endings, and has a work of separation of 1.51 J/m² for this one", "InN(0001)A is made neutral by a partly filled outer plane, and ends, before relaxing and in 4 cells of its face, in N, In₄ at 2.2 Å, N₄ at 2.9 Å", "ZrO₂ ends, before relaxing and in one cell of its face, in O, Zr at 0.7 Å, O at 1.5 Å, O at 2.9 Å"], "other_endings": ["in the same DFT with InN ending in In₃, N₄ at 0.7 Å, In₄ at 2.9 Å, which ranks 0.03 J/m² behind: valence offset −2.69 eV, conduction offset +1.62 eV, dipole +0.80 eV and work of separation 1.07 J/m², with a bare ionisation energy of 4.47 eV for InN and O–In nearest across (its joined cell's furthest atom, of In, moved 0.45 Å; less sure, for a field in a slab, next to no gap in the joined cell and states deep in a bare slab's gap)"], "bonding": "shortest distance across 1.49 Å (O–N, the film's atom first); contacts within 1.17 times their covalent radii and 0.7 Å of both atoms' shortest: O–N 2.3 per nm² at 1.49 Å, Zr–N 4.6 per nm² at 2.17–2.19 Å, O–In 6.9 per nm² at 2.21–2.23 Å", "structure": {"cell_A": [[7.081, 0.0, 0.0], [-3.54, 6.132, 0.0], [0.0, 0.0, 56.0]], "symbols": "N N N In In In In N N N N In In In In N N N N In In In In N N N N In In In In N N N N In In In In N N N N In In In In N N N N In In In In N N N N In In In In N O Zr O O Zr O O Zr O O Zr O O Zr O O Zr O O Zr O O Zr O O Zr O O Zr O O Zr O O Zr O O Zr O O Zr O O Zr O O Zr O O Zr O O Zr O O Zr O O Zr O O Zr O O Zr O O Zr O O Zr O O Zr O O Zr O O Zr O O Zr O", "substrate_atoms": 64, "positions_from_the_learned_potential_A": [[1.8, 5.08, 6.8], [3.54, 2.08, 6.79], [-1.8, 5.09, 6.8], [5.12, 0.9, 7.41], [3.54, 4.08, 7.37], [1.97, 0.91, 7.41], [-0.0, 4.3, 7.41], [5.32, 1.03, 9.57], [3.54, 4.09, 9.6], [1.76, 1.03, 9.57], [0.0, 4.07, 9.57], [1.79, 5.1, 10.25], [3.54, 2.06, 10.25], [-1.79, 5.1, 10.25], [0.0, 2.04, 10.26], [1.77, 5.11, 12.41], [3.54, 2.04, 12.41], [-1.77, 5.11, 12.41], [-0.0, 2.04, 12.41], [5.31, 1.02, 13.11], [3.54, 4.09, 13.11], [1.77, 1.02, 13.11], [-0.0, 4.09, 13.11], [5.31, 1.02, 15.28], [3.54, 4.09, 15.28], [1.77, 1.02, 15.28], [-0.0, 4.09, 15.28], [1.77, 5.11, 15.97], [3.54, 2.04, 15.97], [-1.77, 5.11, 15.97], [-0.0, 2.04, 15.97], [1.77, 5.11, 18.14], [3.54, 2.04, 18.14], [-1.77, 5.11, 18.14], [-0.0, 2.04, 18.14], [5.31, 1.02, 18.83], [3.54, 4.09, 18.83], [1.77, 1.02, 18.83], [-0.0, 4.09, 18.83], [5.31, 1.02, 21.0], [3.54, 4.09, 21.0], [1.77, 1.02, 21.0], [-0.0, 4.09, 21.0], [1.77, 5.11, 21.69], [3.54, 2.04, 21.69], [-1.77, 5.11, 21.69], [-0.0, 2.04, 21.69], [1.78, 5.12, 23.88], [3.54, 2.05, 23.88], [-1.79, 5.1, 23.87], [0.01, 2.05, 23.9], [5.31, 1.03, 24.51], [3.53, 4.08, 24.54], [1.78, 1.01, 24.48], [0.0, 4.12, 24.48], [5.31, 1.05, 26.72], [3.52, 4.06, 26.8], [1.8, 0.98, 26.69], [0.01, 4.17, 26.68], [1.78, 5.14, 27.35], [3.52, 2.01, 27.33], [-1.79, 5.09, 27.32], [0.04, 2.1, 27.14], [0.49, 2.27, 29.28], [1.76, 2.87, 49.21], [-0.02, 3.88, 48.38], [-0.01, 1.84, 47.62], [-0.01, 3.89, 46.21], [-0.02, 1.84, 45.44], [1.76, 2.87, 44.69], [-0.01, 1.85, 43.22], [1.76, 2.87, 42.46], [-0.01, 3.89, 41.71], [1.76, 2.87, 40.24], [-0.01, 3.89, 39.48], [-0.01, 1.85, 38.72], [-0.01, 3.89, 37.25], [-0.01, 1.85, 36.5], [1.76, 2.87, 35.74], [0.01, 1.83, 34.24], [1.77, 2.85, 33.54], [-0.08, 3.88, 32.73], [1.8, 2.96, 31.34], [0.01, 3.93, 30.6], [-0.23, 0.94, 29.26], [5.3, 2.87, 49.21], [3.53, 3.88, 48.38], [3.53, 1.84, 47.62], [3.53, 3.89, 46.21], [3.52, 1.84, 45.44], [5.3, 2.87, 44.69], [3.53, 1.85, 43.22], [5.3, 2.87, 42.46], [3.53, 3.89, 41.71], [5.3, 2.87, 40.24], [3.53, 3.89, 39.48], [3.53, 1.85, 38.72], [3.53, 3.89, 37.25], [3.53, 1.85, 36.5], [5.3, 2.87, 35.74], [3.5, 1.84, 34.26], [5.31, 2.86, 33.62], [3.66, 3.81, 32.71], [5.37, 2.81, 31.04], [3.56, 3.87, 30.61], [3.5, 1.85, 29.56], [-0.01, 5.93, 49.21], [1.76, 0.82, 48.38], [-1.78, 4.91, 47.62], [1.76, 0.82, 46.21], [-1.79, 4.91, 45.44], [-0.01, 5.93, 44.69], [-1.78, 4.91, 43.22], [-0.01, 5.93, 42.46], [1.76, 0.82, 41.71], [-0.01, 5.94, 40.24], [1.76, 0.82, 39.48], [-1.78, 4.91, 38.72], [1.76, 0.82, 37.25], [-1.78, 4.91, 36.5], [-0.01, 5.93, 35.74], [-1.79, 4.94, 34.26], [-0.04, 5.95, 33.54], [1.74, 0.84, 32.68], [-0.05, 5.96, 31.24], [1.63, 0.88, 30.45], [-1.8, 4.96, 29.56], [3.53, 5.93, 49.21], [5.3, 0.82, 48.38], [1.76, 4.91, 47.62], [5.3, 0.82, 46.21], [1.75, 4.91, 45.44], [3.53, 5.93, 44.69], [1.76, 4.91, 43.22], [3.53, 5.93, 42.46], [5.3, 0.82, 41.71], [3.53, 5.94, 40.24], [5.3, 0.82, 39.48], [1.76, 4.91, 38.72], [5.3, 0.82, 37.25], [1.76, 4.91, 36.5], [3.53, 5.93, 35.74], [1.77, 4.9, 34.16], [3.55, 5.94, 33.54], [5.26, 0.89, 32.74], [3.46, 5.86, 31.36], [5.21, 0.76, 30.63], [1.74, 4.91, 29.56]], "relaxed_positions_A": [[1.8, 5.08, 6.8], [3.54, 2.08, 6.79], [-1.8, 5.09, 6.8], [5.12, 0.9, 7.41], [3.54, 4.08, 7.37], [1.97, 0.91, 7.41], [-0.0, 4.3, 7.41], [5.32, 1.03, 9.57], [3.54, 4.09, 9.6], [1.76, 1.03, 9.57], [0.0, 4.07, 9.57], [1.79, 5.1, 10.25], [3.54, 2.06, 10.25], [-1.79, 5.1, 10.25], [0.0, 2.04, 10.26], [1.77, 5.11, 12.41], [3.54, 2.04, 12.41], [-1.77, 5.11, 12.41], [0.0, 2.04, 12.41], [5.31, 1.02, 13.11], [3.54, 4.09, 13.11], [1.77, 1.02, 13.11], [0.0, 4.09, 13.11], [5.31, 1.02, 15.28], [3.54, 4.09, 15.28], [1.77, 1.02, 15.28], [0.0, 4.09, 15.28], [1.77, 5.11, 15.97], [3.54, 2.04, 15.97], [-1.77, 5.11, 15.97], [0.0, 2.04, 15.97], [1.77, 5.11, 18.14], [3.54, 2.04, 18.14], [-1.77, 5.11, 18.14], [0.0, 2.04, 18.14], [5.31, 1.02, 18.83], [3.54, 4.09, 18.83], [1.77, 1.02, 18.83], [0.0, 4.09, 18.83], [5.31, 1.02, 21.0], [3.54, 4.09, 21.0], [1.77, 1.02, 21.0], [0.0, 4.09, 21.0], [1.77, 5.11, 21.69], [3.54, 2.04, 21.69], [-1.77, 5.11, 21.69], [0.0, 2.04, 21.69], [1.79, 5.12, 23.88], [3.54, 2.05, 23.88], [-1.79, 5.1, 23.88], [0.01, 2.06, 23.91], [5.3, 1.02, 24.53], [3.53, 4.08, 24.57], [1.79, 1.0, 24.51], [0.0, 4.13, 24.5], [5.32, 1.04, 26.74], [3.52, 4.06, 26.82], [1.8, 0.98, 26.71], [0.0, 4.18, 26.7], [1.78, 5.14, 27.41], [3.53, 2.0, 27.39], [-1.78, 5.09, 27.4], [0.05, 2.1, 27.15], [0.34, 2.22, 29.31], [1.76, 2.85, 49.3], [-0.02, 3.86, 48.48], [-0.01, 1.82, 47.72], [-0.01, 3.87, 46.3], [-0.02, 1.82, 45.54], [1.76, 2.85, 44.78], [-0.01, 1.83, 43.31], [1.76, 2.85, 42.56], [-0.01, 3.87, 41.8], [1.76, 2.85, 40.33], [-0.01, 3.87, 39.57], [-0.01, 1.83, 38.82], [-0.01, 3.87, 37.35], [-0.01, 1.83, 36.59], [1.76, 2.85, 35.83], [0.01, 1.81, 34.39], [1.76, 2.84, 33.59], [-0.06, 3.86, 32.84], [1.85, 2.97, 31.4], [0.0, 3.88, 30.67], [-0.19, 0.82, 29.29], [5.3, 2.85, 49.3], [3.53, 3.86, 48.48], [3.53, 1.82, 47.72], [3.53, 3.87, 46.3], [3.52, 1.82, 45.54], [5.3, 2.85, 44.78], [3.53, 1.83, 43.31], [5.3, 2.85, 42.56], [3.53, 3.87, 41.8], [5.3, 2.85, 40.33], [3.53, 3.87, 39.57], [3.53, 1.83, 38.82], [3.53, 3.87, 37.35], [3.53, 1.83, 36.59], [5.3, 2.85, 35.83], [3.5, 1.8, 34.38], [5.31, 2.84, 33.64], [3.61, 3.82, 32.88], [5.27, 2.86, 31.26], [3.57, 3.87, 30.68], [3.52, 1.84, 29.6], [-0.01, 5.91, 49.3], [1.76, 0.8, 48.48], [-1.78, 4.89, 47.72], [1.76, 0.8, 46.3], [-1.79, 4.89, 45.54], [-0.01, 5.91, 44.78], [-1.78, 4.89, 43.31], [-0.01, 5.91, 42.56], [1.76, 0.8, 41.8], [-0.01, 5.92, 40.33], [1.76, 0.8, 39.57], [-1.78, 4.89, 38.82], [1.76, 0.8, 37.35], [-1.78, 4.89, 36.59], [-0.01, 5.91, 35.83], [-1.78, 4.93, 34.37], [-0.04, 5.93, 33.57], [1.72, 0.82, 32.78], [-0.01, 5.94, 31.37], [1.57, 0.9, 30.57], [-1.78, 4.91, 29.62], [3.53, 5.91, 49.3], [5.3, 0.8, 48.48], [1.76, 4.89, 47.72], [5.3, 0.8, 46.3], [1.75, 4.89, 45.54], [3.53, 5.91, 44.78], [1.76, 4.89, 43.31], [3.53, 5.91, 42.56], [5.3, 0.8, 41.8], [3.53, 5.92, 40.33], [5.3, 0.8, 39.57], [1.76, 4.89, 38.82], [5.3, 0.8, 37.35], [1.76, 4.89, 36.59], [3.53, 5.91, 35.83], [1.75, 4.9, 34.31], [3.54, 5.91, 33.61], [5.29, 0.86, 32.86], [3.44, 5.77, 31.45], [5.26, 0.79, 30.69], [1.68, 4.91, 29.6]], "largest_force_eV_per_A": 0.078}, "notes_on_the_results": {"warnings": ["The slab of InN carries a field, by which its levels are put 0.93 eV lower at the interface than in its middle. The values are less sure for that.", "Alone, the slab of InN has states deep in its gap, as a face that isn't fully reconstructed does. Its bare levels, the dipole and the work may therefore be far from a real surface's, and so may the line-up where the crystals hardly bond.", "r²SCAN all but closes InN's gap, so its edges are less sure.", "The joined cell has next to no gap in r²SCAN, so the offsets depend on how the states there are filled.", "Alone, the slab of InN has rearranged, moving an atom of N by 2.2 Å. Its bare levels are that slab's, and the work is measured against it."]}, "run_times": ["structure search with the learned potential PET-MAD and D3 (148 atoms): 428 s on 16 vCPUs (AMD EPYC).", "r²SCAN+rVV10 potentials and edges of a bulk crystal in our DFT code, 2 runs (3 to 4 atoms): 3 to 4 s each on 16 vCPUs (AMD EPYC).", "HSE06 band edges of a bulk crystal in our DFT code, 2 runs (3 to 4 atoms): 6 to 7 s each on 16 vCPUs (AMD EPYC, Intel Xeon).", "r²SCAN+rVV10 relaxation of a slab in our DFT code, 5 runs (64 to 148 atoms): 52 to 2,531 s each on 16 vCPUs (AMD EPYC, Intel Xeon).", "r²SCAN+rVV10 single point of a slab in our DFT code, 5 runs (64 to 148 atoms): 40 to 748 s each on 16 vCPUs (AMD EPYC, Intel Xeon)."]}